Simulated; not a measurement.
{"property": "segregation of a dopant, solute or vacancy to a planar fault", "host": "Ta", "host_structure": "bcc", "fault": "top of the slip by 1/2[1 -1 1] on (1 1 0)", "guest": "Zn on a site of Ta", "series": ["Guests on sites of Ta at the top of the slip by 1/2[1 -1 1] on (1 1 0) in bcc Ta"], "definition": "A segregation energy is that of the cell with the guest at a site, less that with it at the reference, 10.6 Å from the fault's middle. A negative one means that the fault binds the guest. The crystal has slipped by 0.50 of the vector, where its energy is highest, so a negative one lowers the barrier to slip.", "method": "r²SCAN, with plane waves and PAW, in a fixed periodic cell of 108 sites, in which the faults lie 21 Å apart and the guest 9.3 Å from its images. The learned potential PET-MAD, which knows no charge, relaxed 15 starts, with the guest or its neighbours pushed off each site. r²SCAN relaxed every atom, from each ideal site, keeping each start's symmetry, with each atomic plane's centre held sideways. The plane waves faded out smoothly about a cutoff of 360 eV, with Gaussian smearing of 0.2 eV, and energies are taken to zero width. It was relaxed on 4×3×1 k-points, and its energy is on 7×6×2 (generalised). The DFT code's search for lower electronic states ran on each final structure, on the coarser mesh, and included magnetic ones. PBEsol and RPBE repeated the main sites as single points on r²SCAN's structures, at 300 and 300 eV. The structures were scaled by 0.993 for PBEsol and 1.010 for RPBE, which brings the pure host to that functional's own volume. There is no spin–orbit coupling, and no vibration or temperature. Neighbours are listed out to 3.49 Å, or to 1.22 times the nearest one's distance if that is more.", "known_errors": "These segregation energies haven't been checked against measurements. Wider or longer cells, or denser k-meshes, moved the energies of ten substitutional solutes in nonmagnetic elemental metals by 0.005 eV (5%) on average, and at most by 0.02. Larger cells weren't tried in compounds. A search with three times the starts and no symmetry changed one of 13 cases drawn at random, none of them an interstitial, by over 0.01 eV. That was Ni in TiN, by 0.06, which can leave its site in several directions. A metal's expansion is an estimate, corrected by the finer mesh's stress and a guessed stiffness, and can differ by 0.05 Å from its relaxed structure's.", "segregation_energy_on_the_site_nearest_the_fault's_middle_eV": {"r2SCAN": -0.13, "PBEsol": -0.109, "RPBE": -0.116}, "agreement": "The methods agree on the sign. They span 0.021, or 18% of their mean size.", "sites": [{"height_ang": -1.24, "segregation_energy_eV": {"r2SCAN": -0.13, "PBEsol": -0.109, "RPBE": -0.116}, "r2SCAN": {"without_the_guest": {"neighbours_ang": "6 Ta at 2.863, 2 Ta at 2.870, 2 Ta at 3.305, 2 Ta at 3.312", "bader_charge_e": -0.02}, "neighbours_ang": "1 Ta at 2.791, 2 Ta at 2.803, 1 Ta at 2.807, 1 Ta at 2.866, 1 Ta at 2.875, 1 Ta at 2.903, 1 Ta at 2.912, 1 Ta at 3.212, 1 Ta at 3.223, 1 Ta at 3.305, 1 Ta at 3.320", "move_off_the_site_ang": 0.15, "bader_charge_e": -0.65, "segregation_on_the_coarser_mesh_eV": -0.123}}, {"height_ang": -3.59, "segregation_energy_eV": {"r2SCAN": 0.033, "PBEsol": 0.043, "RPBE": 0.03}, "r2SCAN": {"without_the_guest": {"neighbours_ang": "2 Ta at 2.848, 4 Ta at 2.862, 2 Ta at 2.870, 2 Ta at 3.292, 2 Ta at 3.305, 2 Ta at 3.312", "bader_charge_e": 0.02}, "neighbours_ang": "3 Ta at 2.855, 3 Ta at 2.861, 2 Ta at 2.883, 1 Ta at 3.294, 1 Ta at 3.299, 1 Ta at 3.306, 1 Ta at 3.313, 2 Ta at 3.330", "move_off_the_site_ang": 0.01, "bader_charge_e": -0.58, "segregation_on_the_coarser_mesh_eV": 0.033}}, {"height_ang": -5.91, "segregation_energy_eV": {"r2SCAN": 0.038}, "r2SCAN": {"without_the_guest": {"neighbours_ang": "2 Ta at 2.848, 4 Ta at 2.862, 2 Ta at 2.867, 2 Ta at 3.292, 4 Ta at 3.307", "bader_charge_e": 0.01}, "neighbours_ang": "5 Ta at 2.861, 2 Ta at 2.864, 1 Ta at 2.871, 2 Ta at 3.306, 2 Ta at 3.311, 1 Ta at 3.320, 1 Ta at 3.326", "move_off_the_site_ang": 0.02, "bader_charge_e": -0.61, "segregation_on_the_coarser_mesh_eV": 0.06}}, {"height_ang": -8.25, "segregation_energy_eV": {"r2SCAN": -0.008}, "r2SCAN": {"without_the_guest": {"neighbours_ang": "6 Ta at 2.862, 2 Ta at 2.867, 6 Ta at 3.306", "bader_charge_e": 0.0}, "neighbours_ang": "3 Ta at 2.866, 5 Ta at 2.871, 3 Ta at 3.315, 2 Ta at 3.319, 1 Ta at 3.325", "move_off_the_site_ang": 0.0, "bader_charge_e": -0.62, "segregation_on_the_coarser_mesh_eV": 0.006}}, {"height_ang": -10.59, "role": "the reference", "stands_at_eV": 0.0, "r2SCAN": {"without_the_guest": {"neighbours_ang": "8 Ta at 2.862, 6 Ta at 3.305", "bader_charge_e": 0.0}, "neighbours_ang": "6 Ta at 2.868, 2 Ta at 2.871, 4 Ta at 3.315, 2 Ta at 3.318", "move_off_the_site_ang": 0.0, "bader_charge_e": -0.62}}], "change_in_the_fault's_energy_for_each_percent_of_those_sites_mJ_per_m2": {"about": "It's an estimate for dilute guests spread at random, with no segregation. One part sums the energies on the 6 atomic planes of Ta nearest the fault, and is uncertain by about 1.0, from the reference alone. The other is from the fault's own stress, as each per cent changes the lattice by −0.059%, taken as alike along all axes.", "r2SCAN": -3.2, "its_parts": {"from_the_sites": -2.5, "from_the_lattice": -0.7}}, "relaxation_volume_at_the_reference_from_the_cell's_pressure_r2SCAN_ang3": -3.2, "clean_fault_r2SCAN": {"energy_mJ_per_m2": 765, "expansion_along_the_normal_ang": 0.14, "volume_for_each_site_ang3": 18.17}, "perfect_crystal_r2SCAN": {"space_group": "Im-3m (229)", "unstrained_cell_to_which_the_indices_refer": {"a_ang": 3.305, "b_ang": 3.305, "c_ang": 3.305, "alpha": 90.0, "beta": 90.0, "gamma": 90.0}, "bulk_modulus_at_fixed_shape_and_sites_GPa": 200}, "structures_r2SCAN": {"about": "The atoms are those nearest the guest, in Å from it, with z along the fault's normal.", "cell_ang": [[7.633, -5.397, 0.0], [1.908, 10.794, 0.0], [-1.431, 0.0, 21.175]], "at_a_height_of_-1.24_ang": ["Zn 0.000 0.000 0.000", "Ta 0.918 -2.631 0.165", "Ta -0.986 -1.349 -2.247", "Ta -0.927 2.642 0.169", "Ta 0.978 1.368 -2.247", "Ta 2.864 0.003 0.113", "Ta -2.873 0.015 0.111", "Ta 1.391 0.051 2.548", "Ta -1.409 -0.026 2.549", "Ta 1.902 -1.348 -2.210", "Ta -1.909 1.365 -2.209", "Ta -1.926 -2.681 0.150", "Ta 1.917 2.706 0.150", "Ta -0.493 -2.757 2.649", "Ta 0.486 2.769 2.653", "Ta 2.363 -2.662 2.620", "Ta -2.374 2.690 2.622", "Ta -0.004 0.008 -4.536", "Ta -0.008 -4.028 -2.175", "Ta -0.002 4.046 -2.174", "Ta 3.818 1.356 -2.193", "Ta -3.827 -1.340 -2.195", "Ta -3.820 2.706 0.164", "Ta -4.257 0.015 2.621", "Ta -3.345 -2.705 2.633", "Ta 3.338 2.717 2.635", "Ta 0.485 -1.334 4.943", "Ta -0.493 1.347 4.942"], "at_the_reference": ["Zn 0.000 0.000 0.000", "Ta 2.866 -0.006 -0.002", "Ta -2.866 0.006 0.002", "Ta 0.959 1.353 -2.341", "Ta -0.959 -1.353 2.341", "Ta 0.958 1.352 2.343", "Ta -0.958 -1.352 -2.343", "Ta -0.962 2.706 0.000", "Ta 0.962 -2.706 0.000", "Ta 1.913 2.705 0.000", "Ta -1.913 -2.705 0.000", "Ta -1.915 1.357 -2.344", "Ta 1.915 -1.357 2.344", "Ta -1.916 1.358 2.344", "Ta 1.916 -1.358 -2.344", "Ta 3.812 1.341 2.328", "Ta -3.812 -1.341 -2.328", "Ta 0.000 0.001 -4.665", "Ta 0.000 -0.001 4.665", "Ta -0.006 4.043 -2.327", "Ta 0.006 -4.043 2.327", "Ta -0.004 4.044 2.328", "Ta 3.813 1.343 -2.329", "Ta -3.813 -1.343 2.329", "Ta 0.004 -4.044 -2.328", "Ta 3.816 -2.699 0.000"]}, "run_times": ["r²SCAN relaxation of the perfect crystal, in the DFT code (1 atoms): 18 s on 8 vCPUs (AMD EPYC).", "r²SCAN single points of the perfect crystal, in the DFT code (9 atoms): 131 s on 8 vCPUs (AMD EPYC).", "r²SCAN relaxations and single points along a slip, in the DFT code (9 atoms): 742 s on 16 vCPUs (AMD EPYC).", "a search of a guest's sites and forms on the learned potential PET-MAD (108 atoms): 25 s on 16 vCPUs (AMD EPYC).", "r²SCAN runs of the wide cell without a guest, in the DFT code, 2 runs (108 atoms): 415 to 974 s each on 16 vCPUs (AMD EPYC, Intel Xeon).", "r²SCAN relaxation and single point of a guest at one site, in the DFT code, 5 runs (108 atoms): 2,872 to 9,832 s each on 16 vCPUs (AMD EPYC, Intel Xeon, Intel Xeon 6975P-C).", "PBEsol search for the perfect crystal's volume, in the DFT code (1 atoms): 7 s on 8 vCPUs (AMD EPYC).", "PBEsol single points on r²SCAN's structures, in the DFT code, 3 runs (108 atoms): 1,093 to 5,740 s each on 16 vCPUs (AMD EPYC 9755, Intel Xeon, Intel Xeon 6975P-C).", "RPBE search for the perfect crystal's volume, in the DFT code (1 atoms): 6 s on 8 vCPUs (AMD EPYC).", "RPBE single points on r²SCAN's structures, in the DFT code, 3 runs (108 atoms): 1,455 to 2,829 s each on 16 vCPUs (Intel Xeon)."]}